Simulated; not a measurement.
{"formula": "Al2(Se2O5)(SeO3)2", "space_group": "Pc", "property": "effective masses", "method": {"name": "r²SCAN without spin–orbit coupling or phonons, as the bare bands' conductivity masses, averaged over each edge's carriers at 300 K", "program": "The DFT code and BoltzTraP2 26.3.1"}, "notes": ["A carrier's mass is the harmonic mean over directions.", "The distance to the next band is the least at one k-point, among the states within 0.1 eV of the edge.", "Coordinates of k are in the reciprocal axes of the conventional cell.", "The remaining notes are on the crystal's structure and ground state.", "The gap in r²SCAN is typically 20 to 30% too narrow, by our tests."], "caution": "Some of these results are doubtful; see the notes after them.", "structure": {"cell": {"a": 6.903, "b": 7.195, "c": 9.245, "beta": 99.07}, "sites": [["Al", "2a", 0, 0.2393, 0], ["Al", "2a", 0.3867, 0.254, 0.2319], ["Se", "2a", 0.0221, 0.4078, 0.7069], ["Se", "2a", 0.3152, 0.1232, 0.5393], ["Se", "2a", 0.5665, 0.3951, 0.941], ["Se", "2a", 0.8159, 0.1036, 0.2855], ["O", "2a", 0.1022, 0.2484, 0.5793], ["O", "2a", 0.1391, 0.3917, 0.1614], ["O", "2a", 0.156, 0.3643, 0.8697], ["O", "2a", 0.2409, 0.1217, 0.3598], ["O", "2a", 0.2406, 0.0998, 0.074], ["O", "2a", 0.4928, 0.3848, 0.3968], ["O", "2a", 0.5246, 0.3988, 0.1173], ["O", "2a", 0.57, 0.064, 0.261], ["O", "2a", 0.8151, 0.4325, 0.9654], ["O", "2a", 0.852, 0.1004, 0.1083], ["O", "2a", 0.8923, 0.1152, 0.8323]], "relaxed_in": "r²SCAN", "starting_structure": "a guess, made by putting other elements into another crystal's structure, and relaxing or resizing it with learned potentials"}, "values": {"electron_mass_mₑ": 7.9, "electron_masses_by_direction_mₑ": {"along b": 3.3, "at 16° from [10−1]": 24, "along [101]": 31}, "electron_density_of_states_mass_mₑ": 9.8, "effective_density_of_conduction_states_at_300_K_per_cm3": 7.6e+20, "conduction_bottom_at": "zone-boundary point k = (0, 0.5, 0)", "distance_to_the_next_conduction_band_eV": 0.0, "hole_mass_mₑ": 7.3, "hole_masses_by_direction_mₑ": {"at 6° from [101]": 4.7, "along b": 8.7, "at 11° from [10−1]": 12}, "hole_density_of_states_mass_mₑ": 11, "effective_density_of_valence_states_at_300_K_per_cm3": 8.7e+20, "valence_top_at": "zone-boundary point k = (0.5, 0.5, 0)", "distance_to_the_next_valence_band_eV": 0.0}, "ground_state": {"method": "r²SCAN", "program": "dft", "energy_above_hull_meV_per_atom": 0, "magnetic_order": "none"}, "notes_on_the_results": {"notes": ["Two bands meet at the valence top, to within 5 meV."], "on_the_method": {"known_error": "We have no test on bands as narrow as its electrons' and holes', whose masses depend strongly on the functional, and whose real carriers often hop as small polarons."}}, "run_times": {"this_property": ["r²SCAN single point with band energies, 5 runs (34 atoms, 24 k-points): from 22 s (bands at 40 k-points) to 2.4 min (bands at 320 k-points) on 16 vCPUs (AMD EPYC), summing to 6.8 min.", "BoltzTraP2, band interpolation and Boltzmann transport (34 atoms, 8 bands, 398 irreducible k-points): 4 s on 4 vCPUs (AMD EPYC).", "Together these used 1.8 vCPU-hours."]}}